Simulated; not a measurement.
{"series": "Selective deposition: MoO₂Cl₂ [dichlorodioxomolybdenum] on a layer of HBpin [pinacolborane] on each surface", "what_changes": "the surface", "about": "These values are gathered from the members' own records, and the series may have further members that aren't given here. A pair of members is compared in the methods that have both. The methods disagree on it if two put it in opposite orders, each by more than any stated margin, and it's otherwise too close to tell if one is within that margin. Signs are counted likewise. A percentage is null where the mean size is within the margin. Agreement between methods doesn't show that they're right.", "quantities": [{"quantity": "the whole precursor's adsorption energy on the full layer, in eV", "methods_and_checks": ["Plane-wave PAW DFT on slabs in the DFT code. Learned potentials proposed the structures, r²SCAN+rVV10 converged them, and any other method is a single point on those. Energies have no zero-point terms. Each member has the fastest of its searched reactions, by transition-state theory at 250 °C and 10 Pa, so the sort can change along the series. A product can fall back until its by-product leaves, or until a further step uses it up, which is assumed to take a second. An H atom that splits off an arriving molecule on a metal is assumed not to return. The layer is one packing in a small periodic cell, on an ideal slab, and a missing molecule repeats in every cell. A real layer has a range of gaps, and boundaries and dirt, and can spread aside to make room. A co-reactant can also change it, as by hydrolysing a silane's remaining ligands. So these numbers don't say whether a real film grows. No barrier in a layer has been checked against a measurement. Forty cases on layers were searched again, from another seed and with twice the effort. In r²SCAN+rVV10, 76 bound states moved by 0.06 eV on average (5% of the binding), and three were lower by 0.2 to 0.9 eV. 126 reactions' tops moved by 0.15 eV (13% of their mean distance from the gas's level): 12 were lower by 0.2 to 1.3 eV, and 14 higher by 0.2 to 1.0. So the fastest rate at 250 °C moved over a hundredfold on 17 of 75 faces. Both searches share their potentials and their rules for sites, and can miss the same path. These are calculated steps on ideal slabs, and no forecast of whether or where a film grows, even where the methods agree. A rule that we built on such steps called 22 of 50 published cases of selective deposition rightly (44%), where always saying “no selectivity” gets 25."], "members": [{"member": "amorphous Al₂O₃ with 7.2 OH per nm²", "r²SCAN+rVV10": -0.61, "rev-vdW-DF2": -0.5, "optB88-vdW": -0.76, "HSE06-D3(BJ)": -0.71, "ωB97M-V": -0.67}, {"member": "amorphous SiO₂ with 4.1 OH per nm²", "r²SCAN+rVV10": -0.47, "rev-vdW-DF2": -0.38, "optB88-vdW": -0.6, "HSE06-D3(BJ)": -0.54, "ωB97M-V": -0.51}, {"member": "amorphous Si₃N₄ with 4.3 NH₂ and 4.3 NH per nm²", "r²SCAN+rVV10": -0.91, "rev-vdW-DF2": -0.62, "optB88-vdW": -0.88, "HSE06-D3(BJ)": -1.08}, {"member": "bare Mo(110)", "note": "It's held by a transfer of charge, with no bond, and so this depends on its coverage.", "r²SCAN+rVV10": -1.07, "rev-vdW-DF2": -0.92, "optB88-vdW": -1.12}], "agreement": {"margin": 0.1, "all methods": {"on_each_member's_sign": {"agree": 4, "disagree": 0}, "on_each_pair's_order": {"agree": 6, "disagree": 0}}, "rev-vdW-DF2 against r²SCAN+rVV10": {"on_each_member's_sign": {"agree": 4, "disagree": 0}, "on_each_pair's_order": {"agree": 6, "disagree": 0}, "mean_difference": 0.16, "mean_absolute_difference_as_percent_of_the_mean_size": 20.9, "mean_absolute_difference_in_changes_between_members_as_percent_of_their_mean_size": 30.5}, "optB88-vdW against r²SCAN+rVV10": {"on_each_member's_sign": {"agree": 4, "disagree": 0}, "on_each_pair's_order": {"agree": 6, "disagree": 0}, "mean_difference": -0.075, "mean_absolute_difference_as_percent_of_the_mean_size": 11.8, "mean_absolute_difference_in_changes_between_members_as_percent_of_their_mean_size": 29.5}, "HSE06-D3(BJ) against r²SCAN+rVV10": {"on_each_member's_sign": {"agree": 3, "disagree": 0}, "on_each_pair's_order": {"agree": 3, "disagree": 0}, "mean_difference": -0.113, "mean_absolute_difference_as_percent_of_the_mean_size": 17.1, "mean_absolute_difference_in_changes_between_members_as_percent_of_their_mean_size": 22.7}, "ωB97M-V against r²SCAN+rVV10": {"on_each_member's_sign": {"agree": 2, "disagree": 0}, "on_each_pair's_order": {"agree": 1, "disagree": 0}, "mean_difference": -0.05, "mean_absolute_difference_as_percent_of_the_mean_size": 9.3, "mean_absolute_difference_in_changes_between_members_as_percent_of_their_mean_size": 14.3}}}, {"quantity": "the energy of the fastest reaction's top on the full layer, from the reactants, in eV", "methods_and_checks": ["Plane-wave PAW DFT on slabs in the DFT code. Learned potentials proposed the structures, r²SCAN+rVV10 converged them, and any other method is a single point on those. Energies have no zero-point terms. Each member has the fastest of its searched reactions, by transition-state theory at 250 °C and 10 Pa, so the sort can change along the series. A product can fall back until its by-product leaves, or until a further step uses it up, which is assumed to take a second. An H atom that splits off an arriving molecule on a metal is assumed not to return. The layer is one packing in a small periodic cell, on an ideal slab, and a missing molecule repeats in every cell. A real layer has a range of gaps, and boundaries and dirt, and can spread aside to make room. A co-reactant can also change it, as by hydrolysing a silane's remaining ligands. So these numbers don't say whether a real film grows. No barrier in a layer has been checked against a measurement. Forty cases on layers were searched again, from another seed and with twice the effort. In r²SCAN+rVV10, 76 bound states moved by 0.06 eV on average (5% of the binding), and three were lower by 0.2 to 0.9 eV. 126 reactions' tops moved by 0.15 eV (13% of their mean distance from the gas's level): 12 were lower by 0.2 to 1.3 eV, and 14 higher by 0.2 to 1.0. So the fastest rate at 250 °C moved over a hundredfold on 17 of 75 faces. Both searches share their potentials and their rules for sites, and can miss the same path. These are calculated steps on ideal slabs, and no forecast of whether or where a film grows, even where the methods agree. A rule that we built on such steps called 22 of 50 published cases of selective deposition rightly (44%), where always saying “no selectivity” gets 25."], "members": [{"member": "amorphous Al₂O₃ with 7.2 OH per nm²", "note": "O–[C₆H₁₂BO₂]* + MoO₂Cl₂ → O–MoO₂Cl* + [C₆H₁₂BO₂]Cl, where the inhibitor's group is in square brackets.", "r²SCAN+rVV10": 0.23, "rev-vdW-DF2": 0.43, "optB88-vdW": 0.1, "HSE06-D3(BJ)": 0.18, "ωB97M-V": 0.14}, {"member": "amorphous SiO₂ with 4.1 OH per nm²", "note": "O–[C₆H₁₂BO₂]* + MoO₂Cl₂ → O–MoOCl₂(O[C₆H₁₂BO₂])*, where the inhibitor's group is in square brackets.", "r²SCAN+rVV10": 0.53, "rev-vdW-DF2": 0.72, "optB88-vdW": 0.46, "HSE06-D3(BJ)": 0.6, "ωB97M-V": 0.61}, {"member": "amorphous Si₃N₄ with 4.3 NH₂ and 4.3 NH per nm²", "note": "N–H* + MoO₂Cl₂ → N–MoO₂Cl* + HCl.", "r²SCAN+rVV10": 0.33, "rev-vdW-DF2": 0.44, "optB88-vdW": 0.24, "HSE06-D3(BJ)": 0.31}, {"member": "bare Mo(110)", "note": "[C₆H₁₂BO₂]* + MoO₂Cl₂ → Cl* + [C₆H₁₂BO₂]MoO₂Cl*, where the inhibitor's group is in square brackets. Its top is a constrained structure, and no saddle.", "r²SCAN+rVV10": -0.01, "rev-vdW-DF2": 0.46, "optB88-vdW": 0.24}], "agreement": {"margin": 0.1, "all methods": {"on_each_member's_sign": {"agree": 2, "disagree": 0, "too_close_to_tell": 2}, "on_each_pair's_order": {"agree": 3, "disagree": 1, "too_close_to_tell": 2}}, "rev-vdW-DF2 against r²SCAN+rVV10": {"on_each_member's_sign": {"agree": 3, "disagree": 0, "too_close_to_tell": 1}, "on_each_pair's_order": {"agree": 3, "disagree": 0, "too_close_to_tell": 3}, "mean_difference": 0.242, "mean_absolute_difference_as_percent_of_the_mean_size": 88.2, "mean_absolute_difference_in_changes_between_members_as_percent_of_their_mean_size": 63.4}, "optB88-vdW against r²SCAN+rVV10": {"on_each_member's_sign": {"agree": 2, "disagree": 0, "too_close_to_tell": 2}, "on_each_pair's_order": {"agree": 3, "disagree": 1, "too_close_to_tell": 2}, "mean_difference": -0.01, "mean_absolute_difference_as_percent_of_the_mean_size": 49.1, "mean_absolute_difference_in_changes_between_members_as_percent_of_their_mean_size": 67.4}, "HSE06-D3(BJ) against r²SCAN+rVV10": {"on_each_member's_sign": {"agree": 3, "disagree": 0}, "on_each_pair's_order": {"agree": 2, "disagree": 0, "too_close_to_tell": 1}, "mean_difference": 0.0, "mean_absolute_difference_as_percent_of_the_mean_size": 12.8, "mean_absolute_difference_in_changes_between_members_as_percent_of_their_mean_size": 40.0}, "ωB97M-V against r²SCAN+rVV10": {"on_each_member's_sign": {"agree": 2, "disagree": 0}, "on_each_pair's_order": {"agree": 1, "disagree": 0}, "mean_difference": -0.005, "mean_absolute_difference_as_percent_of_the_mean_size": 22.4, "mean_absolute_difference_in_changes_between_members_as_percent_of_their_mean_size": 56.7}}}, {"quantity": "the whole precursor's adsorption energy on the layer with one molecule missing, in eV", "methods_and_checks": ["Plane-wave PAW DFT on slabs in the DFT code. Learned potentials proposed the structures, r²SCAN+rVV10 converged them, and any other method is a single point on those. Energies have no zero-point terms. Each member has the fastest of its searched reactions, by transition-state theory at 250 °C and 10 Pa, so the sort can change along the series. A product can fall back until its by-product leaves, or until a further step uses it up, which is assumed to take a second. An H atom that splits off an arriving molecule on a metal is assumed not to return. The layer is one packing in a small periodic cell, on an ideal slab, and a missing molecule repeats in every cell. A real layer has a range of gaps, and boundaries and dirt, and can spread aside to make room. A co-reactant can also change it, as by hydrolysing a silane's remaining ligands. So these numbers don't say whether a real film grows. No barrier in a layer has been checked against a measurement. Forty cases on layers were searched again, from another seed and with twice the effort. In r²SCAN+rVV10, 76 bound states moved by 0.06 eV on average (5% of the binding), and three were lower by 0.2 to 0.9 eV. 126 reactions' tops moved by 0.15 eV (13% of their mean distance from the gas's level): 12 were lower by 0.2 to 1.3 eV, and 14 higher by 0.2 to 1.0. So the fastest rate at 250 °C moved over a hundredfold on 17 of 75 faces. Both searches share their potentials and their rules for sites, and can miss the same path. These are calculated steps on ideal slabs, and no forecast of whether or where a film grows, even where the methods agree. A rule that we built on such steps called 22 of 50 published cases of selective deposition rightly (44%), where always saying “no selectivity” gets 25."], "members": [{"member": "amorphous Al₂O₃ with 7.2 OH per nm²", "r²SCAN+rVV10": -1.48, "rev-vdW-DF2": -1.15, "optB88-vdW": -1.4, "HSE06-D3(BJ)": -1.64, "ωB97M-V": -1.58}, {"member": "amorphous SiO₂ with 4.1 OH per nm²", "r²SCAN+rVV10": -0.64, "rev-vdW-DF2": -0.51, "optB88-vdW": -0.78, "HSE06-D3(BJ)": -0.77}, {"member": "amorphous Si₃N₄ with 4.3 NH₂ and 4.3 NH per nm²", "r²SCAN+rVV10": -1.47, "rev-vdW-DF2": -1.28, "optB88-vdW": -1.51, "HSE06-D3(BJ)": -1.7}, {"member": "bare Mo(110)", "r²SCAN+rVV10": -5.68, "rev-vdW-DF2": -5.16, "optB88-vdW": -5.29}], "agreement": {"margin": 0.1, "all methods": {"on_each_member's_sign": {"agree": 4, "disagree": 0}, "on_each_pair's_order": {"agree": 5, "disagree": 0, "too_close_to_tell": 1}}, "rev-vdW-DF2 against r²SCAN+rVV10": {"on_each_member's_sign": {"agree": 4, "disagree": 0}, "on_each_pair's_order": {"agree": 5, "disagree": 0, "too_close_to_tell": 1}, "mean_difference": 0.292, "mean_absolute_difference_as_percent_of_the_mean_size": 12.6, "mean_absolute_difference_in_changes_between_members_as_percent_of_their_mean_size": 8.7}, "optB88-vdW against r²SCAN+rVV10": {"on_each_member's_sign": {"agree": 4, "disagree": 0}, "on_each_pair's_order": {"agree": 5, "disagree": 0, "too_close_to_tell": 1}, "mean_difference": 0.0725, "mean_absolute_difference_as_percent_of_the_mean_size": 7.0, "mean_absolute_difference_in_changes_between_members_as_percent_of_their_mean_size": 11.3}, "HSE06-D3(BJ) against r²SCAN+rVV10": {"on_each_member's_sign": {"agree": 3, "disagree": 0}, "on_each_pair's_order": {"agree": 2, "disagree": 0, "too_close_to_tell": 1}, "mean_difference": -0.173, "mean_absolute_difference_as_percent_of_the_mean_size": 14.5, "mean_absolute_difference_in_changes_between_members_as_percent_of_their_mean_size": 11.9}}}, {"quantity": "the energy of the fastest reaction's top on the layer with one molecule missing, from the reactants, in eV", "methods_and_checks": ["Plane-wave PAW DFT on slabs in the DFT code. Learned potentials proposed the structures, r²SCAN+rVV10 converged them, and any other method is a single point on those. Energies have no zero-point terms. Each member has the fastest of its searched reactions, by transition-state theory at 250 °C and 10 Pa, so the sort can change along the series. A product can fall back until its by-product leaves, or until a further step uses it up, which is assumed to take a second. An H atom that splits off an arriving molecule on a metal is assumed not to return. The layer is one packing in a small periodic cell, on an ideal slab, and a missing molecule repeats in every cell. A real layer has a range of gaps, and boundaries and dirt, and can spread aside to make room. A co-reactant can also change it, as by hydrolysing a silane's remaining ligands. So these numbers don't say whether a real film grows. No barrier in a layer has been checked against a measurement. Forty cases on layers were searched again, from another seed and with twice the effort. In r²SCAN+rVV10, 76 bound states moved by 0.06 eV on average (5% of the binding), and three were lower by 0.2 to 0.9 eV. 126 reactions' tops moved by 0.15 eV (13% of their mean distance from the gas's level): 12 were lower by 0.2 to 1.3 eV, and 14 higher by 0.2 to 1.0. So the fastest rate at 250 °C moved over a hundredfold on 17 of 75 faces. Both searches share their potentials and their rules for sites, and can miss the same path. These are calculated steps on ideal slabs, and no forecast of whether or where a film grows, even where the methods agree. A rule that we built on such steps called 22 of 50 published cases of selective deposition rightly (44%), where always saying “no selectivity” gets 25."], "members": [{"member": "amorphous Al₂O₃ with 7.2 OH per nm²", "note": "O–H* + MoO₂Cl₂ → O–MoO₂Cl* + HCl. Somewhere on its path other bonds changed too, or an inhibitor was pushed up.", "r²SCAN+rVV10": -0.57, "rev-vdW-DF2": -0.34, "optB88-vdW": -0.56, "HSE06-D3(BJ)": -0.63, "ωB97M-V": -0.49}, {"member": "amorphous SiO₂ with 4.1 OH per nm²", "note": "O–H* + MoO₂Cl₂ → O–MoO₂Cl* + HCl.", "r²SCAN+rVV10": 0.02, "rev-vdW-DF2": 0.2, "optB88-vdW": -0.05, "HSE06-D3(BJ)": 0.04}, {"member": "amorphous Si₃N₄ with 4.3 NH₂ and 4.3 NH per nm²", "note": "N–H* + MoO₂Cl₂ → N–MoO₂Cl* + HCl.", "r²SCAN+rVV10": -0.16, "rev-vdW-DF2": -0.08, "optB88-vdW": -0.26, "HSE06-D3(BJ)": -0.41}, {"member": "bare Mo(110)", "note": "MoO₂Cl₂ → MoO₂Cl* + Cl*. It's taken to have no barrier, which DFT didn't test."}], "agreement": {"margin": 0.1, "all methods": {"on_each_member's_sign": {"agree": 1, "disagree": 0, "too_close_to_tell": 2}, "on_each_pair's_order": {"agree": 3, "disagree": 0}}, "rev-vdW-DF2 against r²SCAN+rVV10": {"on_each_member's_sign": {"agree": 1, "disagree": 0, "too_close_to_tell": 2}, "on_each_pair's_order": {"agree": 3, "disagree": 0}, "mean_difference": 0.163, "mean_absolute_difference_as_percent_of_the_mean_size": 65.3, "mean_absolute_difference_in_changes_between_members_as_percent_of_their_mean_size": 25.4}, "optB88-vdW against r²SCAN+rVV10": {"on_each_member's_sign": {"agree": 2, "disagree": 0, "too_close_to_tell": 1}, "on_each_pair's_order": {"agree": 3, "disagree": 0}, "mean_difference": -0.0533, "mean_absolute_difference_as_percent_of_the_mean_size": 24.0, "mean_absolute_difference_in_changes_between_members_as_percent_of_their_mean_size": 18.6}, "HSE06-D3(BJ) against r²SCAN+rVV10": {"on_each_member's_sign": {"agree": 2, "disagree": 0, "too_close_to_tell": 1}, "on_each_pair's_order": {"agree": 3, "disagree": 0}, "mean_difference": -0.0967, "mean_absolute_difference_as_percent_of_the_mean_size": 44.0, "mean_absolute_difference_in_changes_between_members_as_percent_of_their_mean_size": 45.8}}}]}